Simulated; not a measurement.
{"film": "amorphous In–Ga–Zn oxide (In:Ga:Zn = 1:2:1)", "defect": "an added H₂ molecule", "series": "H₂ molecules in amorphous In–Ga–Zn oxide (In:Ga:Zn = 1:2:1), from site to site", "method": "Plane-wave PAW DFT in our DFT code, at the one k-point (¼, ¼, ¼) and at the film's own fixed lattice. r²SCAN found the structures, with the middle of a smooth cutoff at 330 eV in the searches and then at 540 eV. HSE06, DD-PBE0 and HISS are single points at those structures, at 510 eV. DD-PBE0 has 1/ε∞ = 0.287 of exact exchange, by the film's calculated ε∞, and HISS is a double range-separated hybrid. An even number of electrons was relaxed without spin, and then tested for a lower magnetic state in r²SCAN, but in the hybrids only at saddles with a narrow gap. \"HSE06, relaxed\" is no single point, but has each structure converged again in HSE06. At each charge DFT relaxed starting structures about the site, and for a full shell that stayed there a learned potential proposed more. The lowest form at the site was taken, which needn't be the lowest in the cell. Where hops were searched, it then settled, step by step, into any lower minimum that it reaches with its electrons kept, either over less than 0.2 eV or, if that minimum is no hop away, by a way no higher than its lowest hop. Values are for the settled form unless they say otherwise. Only intact H₂ was searched, and a split pair may lie lower. Its turning is treated as a harmonic vibration, which is crude in a wide void. A hop moves an O or H by over 1.5 Å to another site, or changes what an H is bonded to. It keeps any trapped electrons at every minimum and saddle on its way, and in r²SCAN has a barrier back of at least 0.15 eV. Its barrier is r²SCAN's highest saddle over the start, with no zero-point energy or correction for images. Where it has several, those within 0.1 eV of that one were tested too, and some lower ones, as where its prefactor is large. Its rate adds the waiting time over any of them that lengthens the wait by a quarter or more in some method. An untested one may still be the slowest. A rate is along that one way, and counts no time in any minimum but the start. A hop's end may fall further. A single hop may be undone, so these aren't the activation energies of diffusion. Climbing-image nudged elastic bands (NEBs) ran towards the likeliest neighbouring minima. A saddle was sought at each hump, and any that converged was relaxed down both sides, until saddles, or NEBs with no hump, joined the two ends, or a few rounds had run. The lowest hops found are given, with each sort of end in turn. Rates are from harmonic transition-state theory with quantum modes and no thermal expansion, times Skodje and Truhlar's tunnelling factor for a parabolic barrier. A prefactor is one saddle's rate divided by exp(−barrier/kT), so it includes the zero-point energy, which the barrier leaves out. Every method's rate has r²SCAN's prefactor, in which any other mode within 15 cm⁻¹ of zero counts as 15. The modes are the whole cell's, at the lower cutoff. Structures and charges are r²SCAN's. In, Ga and Zn count as bonded to O within 2.65, 2.35 and 2.5 Å, and to H within 2.45, 2.2 and 2.25. A bond to O is broken or made if it passes that by 0.15 Å on both sides. Coordinates are in Å from the O, the vacant site, the H or the middle of two H.", "film's_making": "The film is modelled by 8 cubic, periodic and stoichiometric cells of 171 atoms, with no surface and no hydrogen of their own. A learned potential cooled each from a melt, at 10 K/ps from 1,900 to 700 K, at no pressure. r²SCAN relaxed the cells to zero pressure, though a cube keeps a shear stress of about 1 GPa, and aged them: it put a vacancy (neutral, and +2) or a proton at each O, or a hydride beside each metal atom, relaxed, undid that and relaxed again, and kept any form that was over 0.04 eV lower with no O–O or metal–metal bond. A wider search can still find lower ones. A sputtered or ALD film isn't made so, and its structure may differ.", "known_errors": "At 34 sites r²SCAN's search was repeated with twice the effort and another seed. Of their 50 lowest barriers, 37 stayed within 0.05 eV. The rest moved by a median of 24%, and three several-fold, mostly as the defect began in another form. At the full cutoff and with opposite finite differences, 12 hops' r²SCAN prefactors moved by 0.08 of a decade (root mean square; 20%), but the harmonic approximation itself wasn't tested. Converged again in cells eight times as large, in r²SCAN at the lower cutoff, 61 barriers moved by 0.10 eV (root mean square; 12% of their mean), and most where the defect rearranges the film widely. Nine more had saddles whose filled level lay over r²SCAN's conduction edge or within 0.3 eV of it, and at least four of those ionised. Even with their electrons kept at the defect, the nine fell by 25% on average (17% in HSE06 at those structures), and two by over 75%. At the same structures, 31 r²SCAN barriers differed in VASP by 0.05 eV (root mean square; 6%). Against the RPA at the same structures, 36 barriers of defects with H were on average 12% lower in r²SCAN, and 7 to 8% in HSE06 and DD-PBE0, while HISS's scattered by 12%. For 24 of bare vacancies, the root mean square difference was 5% in HSE06 and DD-PBE0, 10% in r²SCAN and 14% in HISS.", "lab_check": "We found no measured barrier or rate that is known to be this defect's, so these values are unchecked. Models of films' anneals and transistors' drift that were built on like calculations have missed their tests against measurements.", "cell": {"atoms": "In18 Ga36 Zn18 O99", "side_Å": 13.03, "film's_density_g/cm³": 5.66}, "site": "cell 5, site 112, an O that was chosen beside its cell's widest void", "charges": [{"charge": "0", "start": {"hydrogen_is": "H₂", "hydrogen": [{"nearest_O_Å": 2.211, "its_metals": "In at 2.39 Å (5 O)", "other_H_Å": 0.755, "Bader_charge_e": 0.05}, {"nearest_O_Å": 2.414, "other_H_Å": 0.755, "Bader_charge_e": -0.06}]}, "search": "66 relaxations at neighbouring places, 64 NEBs and 67 saddles", "hops": [{"hop": "from H₂ to one H on metal and a hydroxyl", "saddles_on_the_way": 2, "H_moves_Å": [2.7, 2.15], "film's_change": {"furthest_move": "Zn by 1.22 Å", "move_over_0.5_Å": "1 Zn, 1 O and 1 In", "bonds_broken": "1 In–O, 1 Ga–O and 3 Zn–O", "bonds_made": "1 In–O and 1 Zn–O"}, "saddle": {"its_unstable_mode_moves_most": "H", "hydrogen": [{"nearest_O_Å": 1.372, "next_O_Å": 2.78, "between_those_O_Å": 3.49, "nearest_O's_metals": "Ga at 1.81 Å (4 O), Ga at 1.84 Å (5 O)", "its_metals": "Zn at 2.12 Å (5 O)", "other_H_Å": 0.894, "Bader_charge_e": 0.37}, {"nearest_O_Å": 2.266, "its_metals": "Zn at 1.75 Å (5 O)", "other_H_Å": 0.894, "Bader_charge_e": -0.34}], "atoms_within_3.5_Å_of_the_moving_H_xyz": "H 0.00 0.00 0.00; H 0.12 0.89 0.05; O -0.16 -1.36 -0.04; Zn -1.24 1.47 -0.89; Ga -1.79 -1.99 -0.60; Ga 1.22 -2.46 0.38; O -2.11 1.14 1.40; O -2.66 -0.23 -0.90; O 0.18 2.17 -2.15; O 2.68 -1.50 0.87; O 0.68 1.02 3.03; O 2.88 1.07 -1.37; Ga -3.32 -0.17 0.97", "imaginary_wavenumber_cm⁻¹": 454}, "end": {"hydrogen_is": "one H on metal and a hydroxyl", "hydrogen": [{"nearest_O_Å": 0.993, "next_O_Å": 2.98, "between_those_O_Å": 3.52, "nearest_O's_metals": "Ga at 1.87 Å (4 O), Ga at 1.93 Å (5 O)", "other_H_Å": 1.526, "Bader_charge_e": 0.6}, {"nearest_O_Å": 2.518, "its_metals": "Zn at 1.57 Å (3 O)", "other_H_Å": 1.526, "Bader_charge_e": -0.41}]}, "end_over_the_start_eV": {"r²SCAN": -0.14, "HSE06": -0.24, "DD-PBE0": -0.29, "HISS": -0.42, "HSE06, relaxed": -0.24}, "barrier_eV": {"r²SCAN": 0.27, "HSE06": 0.22, "DD-PBE0": 0.19, "HISS": 0.13, "HSE06, relaxed": 0.22}, "barrier's_range_across_methods": {"eV": 0.14, "percent_of_their_mean": 68}, "zero-point_change_eV": 0.05, "rates": {"100 °C": {"prefactor_THz": 0.088, "log10_of_the_rate_per_second": {"r²SCAN": 7.3, "HSE06": 7.9, "DD-PBE0": 8.3, "HISS": 9.2, "HSE06, relaxed": 7.9}, "range_in_decades": 1.9, "H's_rate_over_D's": 1.8}, "250 °C": {"prefactor_THz": 0.08, "log10_of_the_rate_per_second": {"r²SCAN": 8.3, "HSE06": 8.7, "DD-PBE0": 9.0, "HISS": 9.7, "HSE06, relaxed": 8.8}, "range_in_decades": 1.4, "H's_rate_over_D's": 1.8}, "400 °C": {"prefactor_THz": 0.069, "log10_of_the_rate_per_second": {"r²SCAN": 8.8, "HSE06": 9.2, "DD-PBE0": 9.4, "HISS": 9.9, "HSE06, relaxed": 9.2}, "range_in_decades": 1.1, "H's_rate_over_D's": 1.8}}}, {"hop": "from H₂ to one H on metal and a hydroxyl", "saddles_on_the_way": 1, "H_moves_Å": [1.7, 0.78], "film's_change": {"furthest_move": "O by 0.50 Å", "bonds_broken": "1 Ga–O"}, "saddle": {"its_unstable_mode_moves_most": "H", "hydrogen": [{"nearest_O_Å": 1.31, "next_O_Å": 3.01, "between_those_O_Å": 3.16, "nearest_O's_metals": "In at 2.17 Å (6 O), In at 2.19 Å (5 O), In at 2.24 Å (5 O)", "its_metals": "In at 2.14 Å (5 O)", "other_H_Å": 0.967, "Bader_charge_e": 0.36}, {"nearest_O_Å": 2.219, "its_metals": "In at 2.19 Å (5 O)", "other_H_Å": 0.967, "Bader_charge_e": -0.39}], "atoms_within_3.5_Å_of_the_moving_H_xyz": "H 0.00 0.00 0.00; H 0.22 0.53 -0.78; O -0.35 -0.16 1.25; In 0.10 1.95 0.88; In -2.45 -0.59 1.56; O -2.96 0.01 -0.53; O 1.52 -2.50 -0.91; Zn -1.90 -0.38 -2.39; O 2.22 1.75 1.39; O -1.66 2.82 -0.08; O -1.31 -2.27 -1.97; In 0.15 -1.31 3.11", "imaginary_wavenumber_cm⁻¹": 1141}, "end": {"hydrogen_is": "one H on metal and a hydroxyl", "hydrogen": [{"nearest_O_Å": 0.971, "next_O_Å": 2.42, "between_those_O_Å": 3.36, "nearest_O's_metals": "In at 2.24 Å (6 O), In at 2.29 Å (5 O), In at 2.29 Å (5 O)", "other_H_Å": 2.583, "Bader_charge_e": 0.59}, {"nearest_O_Å": 2.804, "its_metals": "In at 1.80 Å (5 O)", "other_H_Å": 2.583, "Bader_charge_e": -0.44}]}, "end_over_the_start_eV": {"r²SCAN": -0.72, "HSE06": -0.82, "DD-PBE0": -0.84, "HISS": -0.88, "HSE06, relaxed": -0.82}, "barrier_eV": {"r²SCAN": 0.37, "HSE06": 0.36, "DD-PBE0": 0.37, "HISS": 0.41, "HSE06, relaxed": 0.36}, "barrier's_range_across_methods": {"eV": 0.05, "percent_of_their_mean": 13}, "zero-point_change_eV": -0.04, "rates": {"100 °C": {"prefactor_THz": 8.6, "log10_of_the_rate_per_second": {"r²SCAN": 8.0, "HSE06": 8.0, "DD-PBE0": 7.9, "HISS": 7.4, "HSE06, relaxed": 8.1}, "range_in_decades": 0.6, "H's_rate_over_D's": 4.4}, "250 °C": {"prefactor_THz": 2.8, "log10_of_the_rate_per_second": {"r²SCAN": 8.9, "HSE06": 8.9, "DD-PBE0": 8.9, "HISS": 8.5, "HSE06, relaxed": 9.0}, "range_in_decades": 0.5, "H's_rate_over_D's": 2.9}, "400 °C": {"prefactor_THz": 1.6, "log10_of_the_rate_per_second": {"r²SCAN": 9.5, "HSE06": 9.5, "DD-PBE0": 9.4, "HISS": 9.2, "HSE06, relaxed": 9.5}, "range_in_decades": 0.4, "H's_rate_over_D's": 2.4}}}, {"hop": "H₂ moves to another place", "saddles_on_the_way": 3, "H_moves_Å": [6.44, 6.47], "film's_change": {"furthest_move": "O by 0.13 Å"}, "saddle": {"its_unstable_mode_moves_most": "H", "hydrogen": [{"nearest_O_Å": 2.065, "other_H_Å": 0.746, "Bader_charge_e": 0.05}, {"nearest_O_Å": 2.149, "other_H_Å": 0.746, "Bader_charge_e": -0.07}], "atoms_within_3.5_Å_of_the_moving_H_xyz": "H 0.00 0.00 0.00; H 0.68 -0.11 0.28; O -1.80 0.37 1.11; Ga -1.13 1.98 0.62; O 0.26 -0.76 -2.34; O 2.25 -1.43 0.04; Zn -1.45 -1.72 -1.61; Ga 1.32 -2.06 -1.37; O 0.62 2.58 0.96; O 2.52 1.27 -1.09; In -1.17 -0.70 2.77; O 0.69 0.23 3.13; O -1.57 2.74 -0.98; Zn 1.69 0.62 -2.82; O -2.84 -1.87 -0.36; Ga 3.42 -0.05 -0.16; O -0.17 -3.17 -1.31; Ga 2.05 2.79 -0.19", "imaginary_wavenumber_cm⁻¹": 177}, "end": {"hydrogen_is": "H₂", "hydrogen": [{"nearest_O_Å": 2.125, "other_H_Å": 0.755, "Bader_charge_e": 0.07}, {"nearest_O_Å": 2.521, "its_metals": "In at 2.41 Å (5 O)", "other_H_Å": 0.755, "Bader_charge_e": -0.07}]}, "end_over_the_start_eV": {"r²SCAN": 0.05, "HSE06": 0.05, "DD-PBE0": 0.04, "HISS": 0.03, "HSE06, relaxed": 0.05}, "barrier_eV": {"r²SCAN": 0.51, "HSE06": 0.48, "DD-PBE0": 0.46, "HISS": 0.43, "HSE06, relaxed": 0.48}, "barrier's_range_across_methods": {"eV": 0.08, "percent_of_their_mean": 16}, "zero-point_change_eV": 0.02, "other_saddles_that_slow_it": [{"over_r²SCAN's_highest_eV": {"r²SCAN": -0.04, "HSE06": -0.02, "DD-PBE0": -0.02, "HISS": -0.02}, "imaginary_wavenumber_cm⁻¹": 137, "zero-point_change_eV": 0.04, "prefactor_THz": {"100 °C": 0.29, "250 °C": 0.38, "400 °C": 0.43}}], "rates": {"100 °C": {"prefactor_THz": 1.2, "log10_of_the_rate_per_second": {"r²SCAN": 4.9, "HSE06": 5.1, "DD-PBE0": 5.3, "HISS": 5.7, "HSE06, relaxed": 5.1}, "range_in_decades": 0.9, "H's_rate_over_D's": 1.1}, "250 °C": {"prefactor_THz": 1.4, "log10_of_the_rate_per_second": {"r²SCAN": 6.8, "HSE06": 7.0, "DD-PBE0": 7.2, "HISS": 7.4, "HSE06, relaxed": 7.0}, "range_in_decades": 0.6, "H's_rate_over_D's": 1.2}, "400 °C": {"prefactor_THz": 1.5, "log10_of_the_rate_per_second": {"r²SCAN": 7.9, "HSE06": 8.1, "DD-PBE0": 8.2, "HISS": 8.4, "HSE06, relaxed": 8.0}, "range_in_decades": 0.5, "H's_rate_over_D's": 1.2}}, "notes": ["Its rates, and H's over D's (in r²SCAN), count the other saddle given too, while the barrier and the prefactor beside them are those of r²SCAN's highest alone. A height over it is from single points at both saddles, as the search left them, with spin tested only at a narrow gap. Relaxed HSE06 takes HSE06's."]}], "notes": ["It also shifts to and from a neighbouring place, over less than 0.2 eV and with too low a barrier back to count as a hop."]}], "note_on_the_runs": "A run of rough relaxations has up to four, with the time of all and the steps of the longest.", "run_times": ["rough r²SCAN relaxations of a search, in our DFT code, 18 runs (173 atoms): 64 to 734 s each on 8 vCPUs (AMD EPYC, Intel Xeon).", "rough r²SCAN bands, with their saddles and descents, in our DFT code, 64 runs (173 atoms): 126 to 3,180 s each on 8 vCPUs (AMD EPYC, Intel Xeon).", "r²SCAN saddle search and single point, in our DFT code, 3 runs (173 atoms): 327 to 511 s each on 8 vCPUs (AMD EPYC).", "single points in HSE06, DD-PBE0, HISS, with the search for lower states, in our DFT code, 6 runs (173 atoms): 37 to 61 s each on one H200.", "HSE06 saddle search and single point, in our DFT code, 3 runs (173 atoms): 27 to 37 s each on one H200.", "r²SCAN relaxation and single point, in our DFT code, 3 runs (173 atoms): 251 to 293 s each on 8 vCPUs (AMD EPYC).", "HSE06 relaxation and single point, in our DFT code, 3 runs (173 atoms): 22 to 27 s each on one H200.", "the whole cell's rough r²SCAN force constants, by finite differences, in our DFT code, 4 runs (173 atoms): 163 to 222 s each on one H200.", "the whole cell's rough r²SCAN force constants, by finite differences, in our DFT code, 2 runs (173 atoms): 230 to 251 s each on one H100.", "single points in r²SCAN, HSE06, DD-PBE0, HISS, with the search for lower states, in our DFT code, 4 runs (173 atoms): 41 to 61 s each on one H100."]}